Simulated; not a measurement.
{"material": "amorphous Si₉₅Ti₅ oxynitride with 16% N", "family": "silicate, aluminate and oxynitride glasses", "design": {"Al": 0, "Mg": 0, "Sr": 0, "La": 0, "Y": 0, "Sc": 0, "Ta": 0, "Ti": 5, "nitrogen": 16}, "nominal_atomic_percent": {"Si": 33.31, "Ti": 1.75, "O": 54.55, "N": 10.39}, "method": "One small cell of this glass, which a learned potential quenched from the melt. r²SCAN in the DFT code relaxed the atoms without spin, in a cell whose volume the potential had set, and HSE06 was run on the result. A gap lies between a cell's highest filled and lowest empty levels at Γ, so tail and defect states count. The formation energy is from the elements' crystals and O₂ and N₂ molecules, with no correction. The quench is many orders of magnitude faster than any real melt's, and the glass has no hydrogen or pores, so a deposited film may be denser or lighter. This composition may crystallise, unmix or lose nitrogen when it is really melted.", "check_against_measurements": "None of these values has been checked against measurements.", "atoms_in_the_cell": {"N": 8, "O": 42, "Si": 25, "Ti": 2}, "shows_crystalline_order": false, "formation_energy_ev_per_atom": -2.597, "r2scan_gap_ev": 3.063, "hse06_gap_ev": 4.186, "relaxation": {"converged": true, "steps": 11, "energy_change_ev": -0.129, "largest_force_left_ev_per_angstrom": 0.025}, "structure_from_the_learned_potential": {"cubic_cell_side_angstrom": 10.217, "positions_angstrom": {"N": [[0.723, 4.139, 9.869], [2.476, 8.166, 3.691], [1.23, 1.006, 9.161], [5.797, 5.649, 10.161], [7.495, 2.036, 2.094], [8.212, 2.021, 9.566], [2.263, 2.831, 4.698], [10.1, 2.674, 3.326]], "O": [[5.045, 8.917, 3.461], [8.899, 3.949, 1.295], [8.456, 7.797, 4.074], [5.903, 1.232, 3.979], [7.216, 9.3, 8.109], [4.41, 6.256, 3.712], [2.34, 4.332, 6.928], [10.049, 1.438, 1.031], [0.021, 4.089, 5.609], [3.507, 9.688, 7.975], [6.097, 9.612, 5.781], [3.236, 5.196, 0.535], [0.759, 5.682, 1.523], [8.981, 9.378, 10.049], [2.891, 7.479, 6.461], [9.019, 5.232, 3.7], [7.285, 1.45, 6.981], [4.174, 7.474, 1.426], [5.747, 2.866, 0.103], [1.911, 5.695, 4.755], [2.031, 0.823, 2.951], [1.739, 0.807, 6.526], [1.407, 8.725, 8.326], [4.394, 4.218, 8.477], [6.482, 0.267, 0.214], [3.727, 0.39, 4.968], [9.458, 2.876, 7.647], [3.676, 7.174, 9.034], [0.102, 9.591, 3.779], [8.728, 9.629, 5.945], [0.452, 7.779, 5.551], [6.743, 5.917, 4.725], [7.248, 6.427, 2.178], [6.828, 7.98, 0.123], [8.647, 6.071, 10.178], [6.92, 3.886, 8.155], [4.739, 4.685, 5.844], [3.955, 2.303, 6.732], [5.651, 3.829, 3.48], [7.846, 3.035, 4.602], [1.319, 9.109, 1.429], [2.146, 3.308, 1.957]], "Si": [[9.782, 5.075, 0.553], [7.381, 9.332, 9.711], [1.847, 4.54, 0.934], [1.623, 4.269, 5.476], [3.909, 3.907, 6.995], [1.583, 2.378, 3.186], [7.895, 2.571, 7.992], [9.519, 8.706, 4.874], [6.69, 2.548, 3.535], [7.881, 6.362, 3.664], [7.342, 10.064, 6.699], [7.161, 6.485, 0.565], [9.281, 3.773, 4.367], [5.768, 4.153, 9.308], [4.224, 6.424, 0.178], [6.94, 1.807, 0.463], [9.148, 2.463, 1.94], [5.351, 5.147, 4.422], [1.947, 7.284, 5.115], [4.04, 7.697, 3.038], [1.534, 9.472, 3.012], [2.948, 8.12, 7.96], [5.202, 10.126, 4.54], [1.959, 0.085, 7.962], [2.93, 1.577, 5.695]], "Ti": [[0.394, 10.034, 0.184], [10.163, 2.471, 9.304]]}}, "structure_relaxed_by_dft": {"cubic_cell_side_angstrom": 10.217, "positions_angstrom": {"N": [[0.713, 4.103, 9.901], [2.49, 8.169, 3.686], [1.137, 0.896, 9.12], [5.798, 5.648, 10.165], [7.502, 2.04, 2.089], [8.242, 2.029, 9.56], [2.258, 2.827, 4.721], [10.099, 2.73, 3.317]], "O": [[5.08, 8.877, 3.495], [8.85, 4.004, 1.306], [8.427, 7.808, 4.127], [5.919, 1.22, 3.984], [7.296, 9.327, 8.125], [4.381, 6.224, 3.673], [2.334, 4.328, 6.948], [10.083, 1.55, 1.023], [0.02, 4.096, 5.626], [3.495, 9.646, 7.969], [6.131, 9.604, 5.798], [3.222, 5.211, 0.547], [0.749, 5.675, 1.528], [8.939, 9.384, 10.188], [2.954, 7.439, 6.414], [9.007, 5.256, 3.732], [7.3, 1.463, 6.97], [4.18, 7.489, 1.414], [5.787, 2.878, 0.087], [1.897, 5.677, 4.747], [2.004, 0.832, 2.976], [1.743, 0.776, 6.522], [1.392, 8.628, 8.197], [4.404, 4.218, 8.469], [6.46, 0.285, 0.201], [3.747, 0.363, 4.99], [9.457, 2.889, 7.631], [3.665, 7.146, 9.024], [0.09, 9.571, 3.758], [8.775, 9.652, 5.956], [0.478, 7.779, 5.536], [6.706, 5.929, 4.706], [7.26, 6.465, 2.171], [6.79, 7.985, 0.093], [8.651, 6.095, 10.167], [6.939, 3.898, 8.15], [4.709, 4.68, 5.825], [3.955, 2.299, 6.734], [5.641, 3.813, 3.476], [7.838, 3.051, 4.601], [1.336, 9.134, 1.426], [2.163, 3.323, 1.985]], "Si": [[9.775, 5.086, 0.547], [7.377, 9.35, 9.733], [1.836, 4.538, 0.95], [1.619, 4.262, 5.5], [3.906, 3.902, 6.991], [1.579, 2.394, 3.2], [7.898, 2.576, 7.992], [9.53, 8.702, 4.884], [6.69, 2.546, 3.531], [7.86, 6.38, 3.671], [7.384, 10.076, 6.703], [7.17, 6.503, 0.553], [9.275, 3.794, 4.382], [5.787, 4.159, 9.297], [4.224, 6.421, 0.171], [6.962, 1.808, 0.453], [9.131, 2.53, 1.938], [5.334, 5.132, 4.408], [1.963, 7.266, 5.102], [4.052, 7.686, 3.032], [1.53, 9.471, 3.009], [2.952, 8.076, 7.919], [5.226, 10.105, 4.558], [1.92, 10.211, 7.941], [2.934, 1.556, 5.706]], "Ti": [[0.322, 10.107, 0.289], [10.199, 2.459, 9.232]]}}, "run_times": ["a learned potential's quench at 7 K/ps in LAMMPS, 4 melts to a run, 4 runs (402 atoms): 3,594 to 3,697 s each on 4 vCPUs (AMD EPYC).", "a learned potential's quench of 6 small cells in LAMMPS (80 atoms): 150 s on 4 vCPUs (AMD EPYC).", "r²SCAN relaxation, 6 runs (77 to 80 atoms): 15 to 54 s each on 16 vCPUs (AMD EPYC).", "r²SCAN single point, 6 runs (77 to 80 atoms): 5 to 8 s each on 16 vCPUs (AMD EPYC, Intel Xeon).", "HSE06 single point, 6 runs (77 to 80 atoms): 12 to 18 s each on 16 vCPUs (AMD EPYC)."]}